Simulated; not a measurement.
{"formula": "Y3CuSn2", "space_group": "Pnma", "property": "plasma frequency and Fermi velocity", "method": {"name": "r²SCAN", "program": "The DFT code and BoltzTraP2 26.3.1", "known_error": "In our tests on 28 metals, its plasma frequencies missed the measured ones by 13% in the median and were mostly too high, most of all in the magnets Fe and FeSn, at 1.7 and 2.6 times the measured."}, "notes": ["BoltzTraP2 interpolated the bands from 435 irreducible k-points. The sums over the Fermi surface are at 300 K, without spin–orbit coupling. The plasma frequency is Drude's, unscreened. All electrons are taken to have one mean free path λ, which isn't calculated. Correlations that make electrons heavier are left out."], "values": {"plasma_frequency_eV": 1.59, "rms_fermi_velocity_1e5_m_per_s": 2.01, "resistivity_times_mean_free_path_1e-16_ohm_m2": 42.7, "lowest_plasma_frequency_eV": 1.17, "highest_plasma_frequency_eV": 1.77, "resistivity_times_mean_free_path_along_best_axis_1e-16_ohm_m2": 33.0, "resistivity_times_mean_free_path_along_worst_axis_1e-16_ohm_m2": 70.5}, "structure": {"cell": {"a": 11.952, "b": 4.406, "c": 11.844}, "sites": [["Y", "4c", 0.0578, 0.25, 0.1257], ["Y", "4c", 0.2206, 0.25, 0.7963], ["Y", "4c", 0.374, 0.25, 0.0591], ["Cu", "4c", 0.1345, 0.25, 0.3582], ["Sn", "4c", 0.3099, 0.25, 0.4962], ["Sn", "4c", 0.4846, 0.25, 0.8155]], "relaxed_in": "r²SCAN", "starting_structure": "a guess, made by putting other elements into a known structure and scaling its cell"}, "ground_state": {"method": "r²SCAN", "program": "dft", "energy_above_hull_meV_per_atom": 27, "magnetic_order": "none"}, "notes_on_the_results": {"notes": ["The plasma frequency is 1.77 eV along b, 1.75 along a and 1.17 along c, with a root mean square of 1.59. On their own k-mesh, these sums have 0.62 states per eV and atom at the Fermi level.", "The resistivity times λ is 33.0 × 10⁻¹⁶ Ω m² along b, 38.8 along a and 70.5 along c, with a harmonic mean of 42.7."]}, "run_times": {"this_property": ["r²SCAN single point with band energies, 7 runs (24 atoms, 84 k-points): from 35 s (bands at 32 k-points) to 2.5 min (bands at 320 k-points) on 16 vCPUs (Intel Xeon), summing to 11 min.", "BoltzTraP2, band interpolation and Boltzmann transport, 4 runs (24 atoms, 14 bands): from 3 s (32 irreducible k-points) to 4 s (435 irreducible k-points) on 4 vCPUs (AMD EPYC), summing to 13 s.", "Together these used 2.9 vCPU-hours."]}}